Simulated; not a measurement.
{"formula": "InSbTe3", "space_group": "Pnma", "property": "Bader charges", "method": {"name": "r²SCAN+rVV10, with Bader's analysis of the density", "program": "our DFT code", "known_error": "In our tests on over 100 crystals, our DFT code's and VASP's mean charges of an element differed by 0.01 e in the median, and by about 0.3 e at most, in perchlorates, where our DFT code's match a calculation with all the electrons."}, "notes": ["Sites are numbered by element in the order of the structure's list, and are given only where an element's atoms differ by 0.05 e or more.", "A Bader charge is not an oxidation state: in a salt it's usually smaller, and in an alloy it also counts how the atoms share the space.", "Our own script averages the atoms' charges, and gives any maximum of the density on a bond between two like atoms of a non-metal or metalloid to those atoms.", "The values leave out spin–orbit coupling.", "The remaining notes are on the crystal's structure and ground state.", "Without spin–orbit coupling, a narrow gap in r²SCAN+rVV10 of a compound of Sb, Te, Hg or Tl can be too wide as well as too narrow."], "values": {"mean_charges_e": {"In": 0.82, "Sb": 0.61, "Te": -0.48}, "charges_of_unlike_sites_e": {"Te1": -0.55, "Te2": -0.41, "Te3": -0.47}, "mean_basin_volumes_Å3": {"In": 22.7, "Sb": 29.3, "Te": 40.8}}, "structure": {"cell": {"a": 10.872, "b": 4.399, "c": 14.585}, "sites": [["In", "4c", 0.1014, 0.25, 0.0734], ["Sb", "4c", 0.0293, 0.25, 0.6233], ["Te", "4c", 0.0568, 0.25, 0.8817], ["Te", "4c", 0.1469, 0.25, 0.4532], ["Te", "4c", 0.2929, 0.25, 0.1949]], "relaxed_in": "r²SCAN+rVV10", "starting_structure": "a guess, made by putting other elements into another crystal's structure, and relaxing or resizing it with learned potentials"}, "ground_state": {"method": "r²SCAN+rVV10", "program": "our DFT code", "energy_above_hull_meV_per_atom": 36, "magnetic_order": "none"}, "run_times": {"this_property": ["Our DFT code, r²SCAN+rVV10 single point with Bader charges (20 atoms, 60 k-points): 26 s on 16 vCPUs (AMD EPYC)."]}}